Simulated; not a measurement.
{"reaction": "Ru(C2H5)Cp(CO)2 + N2H4 → Ru(NH2NH)(C2H5)(CO)2 + CpH", "what": "Protolysis in the gas: the NH2NH of N2H4 takes the place of Cp on Ru, and that leaves with its H.", "abbreviations": {"CpH": "cyclopentadiene, C5H6", "Cp": "cyclopentadienyl, C5H5"}, "about": "One reaction of two uncharged molecules in the gas. The first is a precursor for atomic layer or chemical vapour deposition, a fragment of one or the product of its earlier exchanges, and the other a co-reactant, etchant, by-product or radical that it may meet. Such reactions run where doses overlap, and are only analogues of those on a surface. The reaction was listed by rule, so the same pair may react faster in another way, and its molecules may never have been made. Each is taken as a monomer, though some, such as BH3 and many of Al's, dimerise. Formulas show which atoms are joined, and no multiple bonds.", "method": {"program": "PySCF 2.15.1, in Gaussian basis sets with density fitting. Elements beyond Kr have scalar-relativistic core potentials, and lighter ones no relativity.", "search": "The learned potential OrbMol-v2 searched each molecule's shapes, conformers and spins. It sought the path from random guesses with the bonds half made, and by drawing the free molecules together, and followed each saddle down on both sides. Isomers of one complex are taken to interconvert freely.", "structures": "The lowest few forms of each molecule and the lowest path's saddles were relaxed in ωB97X-D3(BJ), in def2-TZVP with def2-SVP on C and H. So were that path's intermediates, and the reactants' complex and the deepest one where the potential binds them by over 34 kJ/mol, in one whole spin. That functional also gave the harmonic vibrations (by finite differences), the dipoles, the Mayer bond orders and the Hirshfeld charges, whose free atoms are spherical, spin-restricted Hartree–Fock ones.", "energies": "Single points on those structures in def2-TZVPD, with no counterpoise correction. ωB97M-V is the main method, and each molecule has the spin that is lowest in it. Open shells are unrestricted, and so is a singlet saddle, pair's complex or molecule with a partly filled d shell, where ωB97X-D3(BJ) finds that lower. Those states were tested for stability only in that functional, from which the others start. The d⁰ molecules of Cr, Ru and Os were tested too, unless a doubt says otherwise, but are taken as open shells only where all four functionals prefer that by 8 kJ/mol or more, since exact exchange favours it. Other singlet molecules are restricted and untested. r²SCAN has no exact exchange, and usually puts barriers too low. Spin–orbit coupling is left out, but for the levels of free O, OH and halogen atoms, which are from separate first-order PBE0 runs in our DFT code.", "thermal_terms": "Ideal gases at 1 bar, of rigid rotors with unscaled harmonic vibrations, each in one conformer. The entropy of modes under about 100 cm⁻¹ is damped by Grimme's formula. All the methods share these terms.", "rates": "Transition-state theory from the free reactants over each saddle, with Eckart's tunnelling. That is in series with their meeting, as hard spheres 5 Å across, and with the products' parting, by detailed balance with such a meeting (or for a single product, with its falling apart at kT/h). They're forward rates, in the limit of high pressure, with any complex in a steady state. An error of 10 kJ/mol changes one eightfold at 300 °C. The shared entropies' error can be tenfold too, and isn't in the spread."}, "known_errors": ["Against measurements on small molecules, ωB97M-V missed three of our five marks. Its reaction enthalpies are off by 7 kJ/mol on average (8%) in 27 cases with no transition metal, which passed, and by 20 (24%) in 14 with one, which missed. Its 16 rates of abstraction are off threefold on average, which passed. Its 12 other rates are off twentyfold, and their changes between like cases by 106%, which missed. The worst are its only two of transition metals: Ti(NMe2)4 with NH3 is ten million times too slow, for no known reason, and Fe(CO)4 with H2, which changes spin, 20,000 times too fast. Its 20 activation energies are off by 7 kJ/mol (42%), which missed. In that order CCSD(T), which lacks that Ti case, is off by 6%, 16%, elevenfold, eightfold and 21%. Four more cases have no calculated rate. Nearly all the rates are of silanes and germanes, and none is of Mo, W, Ru, Rh or Ir, nor of an exchange between centres, a silylation, an addition to an oxo or a transfer of O.", "In 47 random cases with a rate, most of them small, a separate search from other random starts gave one over ten times higher in 1 (2%), by 300,000 times, and over ten times lower in 2.", "DFT refines only the potential's lowest saddle for a stage, unless that fails. "], "molecules": {"Ru(C2H5)Cp(CO)2": {"spin": "singlet", "reacting_bonds": ["Ru–C 2.25 Å, order 0.38; summed over that group's 5 donor atoms, 1.82"], "charges_e": ["Ru +0.33"], "dipole_D": 2.94, "symmetry_number": 1}, "N2H4": {"spin": "singlet", "reacting_bonds": ["H–N 1.02 Å, order 0.99"], "dipole_D": 2.04, "symmetry_number": 2}, "Ru(NH2NH)(C2H5)(CO)2": {"spin": "singlet", "reacting_bonds": ["Ru–N 2.00 Å, order 0.72; summed over that group's 2 donor atoms, 1.11"], "charges_e": ["Ru +0.35"], "dipole_D": 4.06, "symmetry_number": 1}, "CpH": {"spin": "singlet", "reacting_bonds": ["H–C 1.11 Å, order 0.92"], "dipole_D": 0.49, "symmetry_number": 2}}, "reaction_enthalpy_at_298_K_kJ_mol": {"ωB97M-V": 145.2, "PW6B95-D3(BJ)": 136.6, "PBE0-D3(BJ)": 132.0, "r²SCAN-D4": 115.6, "range": "29.6 kJ/mol, 22% of their mean size", "signs": "agree"}, "of_which_zero_point_kJ_mol": -4.2, "reaction_entropy_at_298_K_J_mol_K": 14.4, "ωB97M-V_reaction_free_energy_at_1_bar_kJ_mol": {"100 °C": 139.7, "200 °C": 138.0, "300 °C": 136.3, "400 °C": 134.5}, "paths": [{"whole_spin": "singlet", "tries": 304, "path": "The lowest found. A lower one may exist.", "stages": [{"saddle_between": "the reactants' complex and the products' complex, by descents on the potential, whose saddle is like this one", "imaginary_mode_cm-1": "1354i", "enthalpy_over_the_free_reactants_at_298_K_kJ_mol": {"ωB97M-V": 109.1, "PW6B95-D3(BJ)": 106.4, "PBE0-D3(BJ)": 86.5, "r²SCAN-D4": 64.2, "range": "44.9 kJ/mol, 49% of their mean size", "signs": "agree"}, "of_which_zero_point_kJ_mol": -8.2, "entropy_at_298_K_J_mol_K": -182.7, "parting": ["Ru–C 2.58 Å, order 0.28; summed over that group's 5 donor atoms, 0.54", "H–N 1.36 Å, order 0.32"], "forming": ["Ru–N 2.06 Å, order 0.51; summed over that group's 2 donor atoms, 0.92", "H–C 1.35 Å, order 0.56"], "charge_on_the_first_reactants_atoms_e": -0.17, "structure_Å": "Ru 0.00 0.00 0.00; C 0.74 -1.45 1.33; H 1.57 -1.97 0.82; H 1.18 -0.90 2.18; C -0.22 -2.49 1.88; H 0.28 -3.17 2.60; H -0.64 -3.13 1.08; H -1.08 -2.03 2.41; C -0.80 2.10 -1.27; H -1.82 2.06 -0.88; C -0.33 1.35 -2.36; H -0.88 0.58 -2.89; C 1.00 1.82 -2.70; H 1.41 1.72 -3.71; C 1.22 3.01 -1.87; H 2.10 3.66 -1.92; C 0.17 3.15 -1.00; H 0.07 3.90 -0.22; C -1.28 0.49 1.28; O -2.03 0.80 2.09; C -1.17 -1.22 -0.78; O -1.86 -1.99 -1.28; N 1.89 0.89 0.22; H 2.03 1.86 -0.06; H 2.53 0.59 0.94; N 1.84 0.04 -0.92; H 1.64 0.88 -1.98; H 2.53 -0.70 -0.86"}], "lowest_complexes_found": [{"what": "the products' complex", "enthalpy_over_the_free_reactants_at_298_K_kJ_mol": {"ωB97M-V": 71.7, "PW6B95-D3(BJ)": 73.7, "PBE0-D3(BJ)": 66.8, "r²SCAN-D4": 45.4, "range": "28.3 kJ/mol, 44% of their mean size", "signs": "agree"}, "entropy_at_298_K_J_mol_K": -169.0, "parting": ["Ru–C 2.52 Å, order 0.28; summed over that group's 5 donor atoms, 0.60", "H–N 2.54 Å, order 0.00"], "forming": ["Ru–N 2.05 Å, order 0.70; summed over that group's 2 donor atoms, 1.15", "H–C 1.10 Å, order 0.90"], "charge_on_the_first_reactants_atoms_e": 0.01}]}], "rates": {"°C": [100, 200, 300, 400], "log10_rate_constant_cm3_per_molecule_and_s": {"ωB97M-V": [-31.3, -27.9, -25.7, -24.1], "PW6B95-D3(BJ)": [-30.9, -27.6, -25.4, -23.8], "PBE0-D3(BJ)": [-28.2, -25.4, -23.6, -22.3], "r²SCAN-D4": [-25.3, -23.0, -21.6, -20.6], "range": [6.0, 4.9, 4.1, 3.5]}, "ωB97M-V_log10_chance_per_collision": [-21.9, -18.6, -16.4, -14.8], "ωB97M-V_limited_at_300_°C_by": "a saddle", "ωB97M-V_tunnelling_factor_at_the_highest_saddle": [1.0, 1.0, 1.0, 1.0]}, "doubts": ["Some of these results are doubtful; see the notes after them."], "notes_on_the_results": {"doubts": ["On the potential the singlet saddle's descent towards the reactants stops in a strained form, about 67 kJ/mol over them. The way between the two wasn't sought, so the barrier may be higher."]}, "run_times": ["search over shapes, conformers and spins, with the learned potential OrbMol-v2, 4 runs (6 to 22 atoms): 16 to 219 s each on 4 vCPUs (AMD EPYC).", "ωB97X-D3(BJ) relaxations and vibrations, and single points in four functionals, in PySCF, 2 runs (17 to 22 atoms): 2,339 to 4,046 s each on 8 vCPUs (AMD EPYC).", "ωB97X-D3(BJ) relaxations and vibrations, and single points in four functionals, in PySCF, 2 runs (6 to 11 atoms): 35 to 154 s each on 4 vCPUs (AMD EPYC).", "search for a reaction's path, with the learned potential OrbMol-v2, 3 runs (28 atoms): 908 to 2,289 s each on 16 vCPUs (AMD EPYC, Intel Xeon).", "ωB97X-D3(BJ) saddle search and vibrations, and single points in four functionals, in PySCF (28 atoms): 2,619 s on 16 vCPUs (AMD EPYC).", "ωB97X-D3(BJ) relaxation of a complex, its vibrations, and single points in four functionals, in PySCF (28 atoms): 4,618 s on 16 vCPUs (AMD EPYC)."]}